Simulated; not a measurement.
{"material": "I4mm Pb₂ZrTiO₆(110) [perovskite (100)] on Pbca PdSe₂(001)", "family": "junctions of semiconductors and insulators", "design": {"substrate": "PdSe2", "film": "Pb2ZrTiO6", "fit": 1}, "method": "One abrupt interface between two stoichiometric slabs in vacuum, at 0 K, with the film strained to the substrate. Indices are on the axes of each space group's standard setting. Each crystal was relaxed beforehand in r²SCAN+rVV10 in VASP. The learned potential PET-MAD ranked its faces and endings, and with D3 chose the arrangement, and but for magnetic metals and some other magnets set the film's thinning and inner displacements and each slab's far face, which DFT holds as they are. r²SCAN+rVV10 in our DFT code (PAW, 480 eV, dipole correction) relaxed up to 6 Å on each side of the interface, and the same atoms of each slab alone, for up to three pairs of endings. The values are those of the pair with the highest work of separation less the cost of its two cuts, which is the potential's less what the bare slabs gain in DFT. Band edges are those of the unstrained bulk crystals in HSE06, plus any spin–orbit shift, lined up by the atoms' potentials in each slab's middle, and followed to the interface along any field there. The spin–orbit shifts of PdSe₂ and Pb₂ZrTiO₆ are HSE06's own, on that build. They're how far the whole zone's edges move, against the mean potential, when the coupling is turned on.", "check_against_measurements": {"summary": "The valence offsets were compared with published measurements on 103 pairs, whatever face was measured, and the conduction offsets on 40, many of them derived from measured gaps. They were 0.91 and 0.93 eV off (root mean square). Half of the valence offsets were within 0.38 eV, but 19 missed by over 1 eV, and the worst by 3.9 eV. Sorted afterwards, those with a face that is said to be made neutral by a partly filled plane, or with a warning of a field, did no better than predicting no change, and those with a gap of over 6 eV were about 1.2 eV off. The work and the dipole are unchecked. About a fifth of the library was added after this comparison: most of its magnets, ordered alloys and semimetals, every crystal of over 24 atoms, and those with Pr, Nd or a noble gas.", "properties": {"valence offset": {"bar": "missed, with a mean error in a change of 0.92 eV, against a bar of 0.35 and 1.76 for predicting no change", "least_change_taken_as_resolved": "0.95 eV"}, "conduction offset": {"bar": "missed, with a mean error in a change of 0.70 eV, against a bar of 0.35 and 1.42 for predicting no change", "least_change_taken_as_resolved": "0.95 eV"}}}, "known_limit": "Our DFT code often warns that a k-mesh, which is shifted off Γ, lacks the crystal's symmetry. For 107 bulk crystals with that warning, the HSE06 gaps were within 0.1 eV of VASP's. Its effect on the slabs is untested.", "warnings": ["Pb₂ZrTiO₆ is a small ordered cell, which stands for a crystal whose mixed atoms are usually disordered. Its gap and band edges may differ from a random one's by a few tenths of an eV.", "Nothing tests how far the two crystals would react in time, or whether this interface could be grown. Other faces, endings or oxygen contents can give very different values."], "caution": "Some of these results are doubtful; see the notes after them.", "substrate": {"formula": "PdSe2", "space_group": "Pbca", "lattice_lengths_A": [5.777, 5.901, 7.745], "face": "(001)", "cells_in_the_ending": 1, "outer_planes_before_relaxing": "Se₂, Pd₂ at 0.7 Å, Se₂ at 1.4 Å", "on_the_relaxed_bare_face": "each element's outermost atom lies at a depth of 0.0 Å for Se and 0.8 Å for Pd", "hse06_gap_eV": 0.6, "r2scan_rvv10_gap_without_spin_orbit_coupling_eV": 0.07, "spin_orbit_coupling_included": true, "bare_ionisation_energy_eV": 5.09, "bare_electron_affinity_eV": 4.49}, "film": {"formula": "Pb2ZrTiO6", "space_group": "I4mm", "lattice_lengths_A": [5.683, 5.683, 8.287], "face": "(110)", "cells_in_the_ending": 1, "outer_planes_before_relaxing": "ZrTiO₄, Pb₂O₂ at 2.0 Å", "on_the_relaxed_bare_face": "each element's outermost atom lies at a depth of 0.0 Å for O, 0.1 Å for Zr, 0.2 Å for Ti and 1.6 Å for Pb", "note": "The lattice lengths are the unstrained crystal's, and the bare levels the strained film's.", "hse06_gap_eV": 3.11, "r2scan_rvv10_gap_without_spin_orbit_coupling_eV": 2.58, "spin_orbit_coupling_included": true, "bare_ionisation_energy_eV": 5.86, "bare_electron_affinity_eV": 2.74}, "fit": "1 cell of Pb₂ZrTiO₆(110) on 1 of PdSe₂(001), with [1-1-1] along [100], in 34.1 Å² and 86 atoms; the film is strained by +3.1% and −0.7% in the plane and −0.6% along its normal", "values": {"valence_offset_eV": -0.62, "conduction_offset_eV": 1.9, "work_of_separation_J_per_m2": 0.63, "shortest_distance_across_A": 2.84, "interface_dipole_eV": 0.16, "alignment": "straddling (type I), with the lower conduction edge in PdSe₂ and the higher valence edge in PdSe₂"}, "standard_errors": {}, "definitions": {"valence_offset_eV": "The film's valence edge less the substrate's.", "conduction_offset_eV": "The film's conduction edge less the substrate's.", "work_of_separation_J_per_m2": "The energy to part the interface into two relaxed slabs, with the film still strained.", "shortest_distance_across_A": "The shortest distance between an atom of the substrate and one of the film.", "interface_dipole_eV": "How far joining raises the film's levels against the substrate's, from where a common vacuum level puts them."}, "search": ["the learned potential PET-MAD, with D3's dispersion, relaxed 32 placings of 2 pairs of endings, and has a work of separation of 0.76 J/m² for this one", "PdSe₂ ends, before relaxing and in one cell of its face, in Se₂, Pd₂ at 0.7 Å, Se₂ at 1.4 Å", "Pb₂ZrTiO₆ ends, before relaxing and in one cell of its face, in ZrTiO₄, Pb₂O₂ at 2.0 Å", "Pb₂ZrTiO₆'s indices are on its ordered cell's axes, and its (110) is the (100) face of its parent perovskite"], "other_endings": ["in the same DFT with Pb₂ZrTiO₆ ending in Pb₂O₂, ZrTiO₄ at 2.1 Å, which ranks 0.21 J/m² behind: valence offset −0.97 eV, conduction offset +1.54 eV, dipole −0.42 eV and work of separation 0.42 J/m², with a bare ionisation energy of 5.63 eV for Pb₂ZrTiO₆ and O–Se nearest across (its joined cell's furthest atom, of O, moved 0.40 Å; less sure, for a slab that may have changed form)"], "bonding": "shortest distance across 2.84 Å (Ti–Se, the film's atom first); contacts within 1.17 times their covalent radii and 0.7 Å of both atoms' shortest: Ti–Se 2.9 per nm² at 2.84 Å, Zr–Se 2.9 per nm² at 2.93 Å", "structure": {"cell_A": [[5.777, 0.0, 0.0], [0.0, 5.901, 0.0], [0.0, 0.0, 56.0]], "symbols": "Se Se Pd Pd Se Se Se Se Pd Pd Se Se Se Se Pd Pd Se Se Se Se Pd Pd Se Se Se Se Pd Pd Se Se Se Se Pd Pd Se Se O Pb Pb O Zr Ti O O O O O Pb Pb O Zr Ti O O O O O Pb Pb O Zr Ti O O O O O Pb Pb O Zr Ti O O O O O Pb Pb O Zr Ti O O O O", "substrate_atoms": 36, "positions_from_the_learned_potential_A": [[5.14, 5.23, 7.35], [3.53, 2.28, 7.35], [2.92, 0.04, 8.14], [5.75, 2.99, 8.14], [0.64, 0.72, 8.79], [2.25, 3.67, 8.79], [3.53, 0.69, 11.16], [5.13, 3.64, 11.16], [0.0, 0.0, 11.87], [2.89, 2.95, 11.87], [2.24, 5.2, 12.59], [0.65, 2.25, 12.59], [5.13, 5.2, 15.02], [3.53, 2.25, 15.02], [2.89, 0.0, 15.74], [0.0, 2.95, 15.74], [0.65, 0.7, 16.46], [2.24, 3.65, 16.46], [3.53, 0.7, 18.89], [5.13, 3.65, 18.89], [0.0, 0.0, 19.61], [2.89, 2.95, 19.61], [2.24, 5.2, 20.33], [0.65, 2.25, 20.33], [5.13, 5.2, 22.76], [3.53, 2.25, 22.76], [2.89, 0.0, 23.48], [0.0, 2.95, 23.48], [0.65, 0.69, 24.19], [2.24, 3.65, 24.19], [3.56, 0.79, 26.63], [5.13, 3.74, 26.65], [0.01, 0.09, 27.36], [2.9, 3.03, 27.33], [2.25, 5.27, 28.02], [0.66, 2.33, 28.05], [2.81, 5.29, 48.65], [0.54, 5.37, 48.59], [3.48, 2.96, 48.55], [0.03, 3.08, 48.54], [3.15, 5.78, 46.69], [0.29, 2.71, 46.71], [4.16, 3.97, 46.61], [1.68, 1.5, 46.74], [1.23, 4.45, 46.57], [4.62, 1.25, 46.79], [5.75, 2.8, 44.73], [3.36, 2.86, 44.68], [0.47, 5.58, 44.55], [2.89, 5.63, 44.6], [0.26, 2.69, 42.67], [3.21, 5.67, 42.67], [1.49, 1.12, 42.67], [4.35, 4.22, 42.67], [4.36, 1.24, 42.67], [1.49, 4.31, 42.67], [2.88, 5.7, 40.74], [0.51, 5.61, 40.77], [3.39, 2.65, 40.57], [5.77, 2.74, 40.61], [3.15, 5.64, 38.68], [0.32, 2.72, 38.68], [4.38, 4.07, 38.68], [1.46, 1.27, 38.67], [1.47, 4.19, 38.68], [4.38, 1.36, 38.67], [5.77, 2.75, 36.74], [3.39, 2.66, 36.78], [0.5, 5.6, 36.57], [2.88, 5.69, 36.61], [0.26, 2.71, 34.7], [3.23, 5.66, 34.69], [1.5, 1.13, 34.67], [4.4, 4.25, 34.74], [4.38, 1.21, 34.76], [1.52, 4.3, 34.7], [2.97, 5.66, 32.73], [0.51, 5.69, 32.71], [3.25, 2.73, 32.33], [0.02, 2.71, 32.65], [3.22, 5.67, 30.74], [0.3, 2.72, 30.85], [4.49, 4.11, 30.71], [1.55, 1.31, 30.83], [1.53, 4.12, 30.82], [4.48, 1.32, 30.71]], "relaxed_positions_A": [[5.14, 5.23, 7.35], [3.53, 2.28, 7.35], [2.92, 0.04, 8.14], [5.75, 2.99, 8.14], [0.64, 0.72, 8.79], [2.25, 3.67, 8.79], [3.53, 0.69, 11.16], [5.13, 3.64, 11.16], [0.0, 0.0, 11.87], [2.89, 2.95, 11.87], [2.24, 5.2, 12.59], [0.65, 2.25, 12.59], [5.13, 5.2, 15.02], [3.53, 2.25, 15.02], [2.89, 0.0, 15.74], [0.0, 2.95, 15.74], [0.65, 0.7, 16.46], [2.24, 3.65, 16.46], [3.53, 0.7, 18.89], [5.13, 3.65, 18.89], [0.0, 0.0, 19.61], [2.89, 2.95, 19.61], [2.24, 5.2, 20.33], [0.65, 2.25, 20.33], [5.13, 5.2, 22.76], [3.53, 2.25, 22.76], [2.89, 0.0, 23.48], [0.0, 2.95, 23.48], [0.65, 0.7, 24.2], [2.24, 3.65, 24.2], [3.53, 0.72, 26.62], [5.11, 3.67, 26.63], [-0.02, 0.01, 27.36], [2.88, 2.95, 27.34], [2.22, 5.2, 28.04], [0.64, 2.26, 28.07], [2.83, 5.3, 48.65], [0.56, 5.38, 48.59], [3.5, 2.97, 48.55], [0.05, 3.1, 48.54], [3.16, 5.8, 46.69], [0.31, 2.72, 46.71], [4.18, 3.99, 46.61], [1.7, 1.51, 46.74], [1.25, 4.46, 46.58], [4.63, 1.26, 46.79], [5.76, 2.81, 44.73], [3.38, 2.88, 44.68], [0.49, 5.59, 44.55], [2.91, 5.65, 44.6], [0.28, 2.71, 42.67], [3.23, 5.68, 42.67], [1.51, 1.13, 42.67], [4.37, 4.23, 42.67], [4.37, 1.25, 42.68], [1.51, 4.32, 42.67], [2.9, 5.71, 40.74], [0.52, 5.62, 40.78], [3.41, 2.67, 40.57], [5.79, 2.75, 40.61], [3.17, 5.66, 38.68], [0.34, 2.73, 38.68], [4.4, 4.08, 38.68], [1.48, 1.28, 38.67], [1.49, 4.21, 38.68], [4.39, 1.37, 38.67], [5.79, 2.76, 36.75], [3.41, 2.67, 36.78], [0.52, 5.62, 36.58], [2.9, 5.7, 36.61], [0.27, 2.72, 34.71], [3.24, 5.68, 34.71], [1.52, 1.14, 34.65], [4.42, 4.27, 34.71], [4.4, 1.23, 34.73], [1.53, 4.32, 34.67], [2.97, 5.67, 32.71], [0.52, 5.68, 32.78], [3.26, 2.74, 32.3], [0.05, 2.74, 32.64], [3.23, 5.7, 30.75], [0.3, 2.75, 30.85], [4.49, 4.12, 30.66], [1.57, 1.34, 30.75], [1.54, 4.14, 30.75], [4.49, 1.34, 30.68]], "largest_force_eV_per_A": 0.064}, "notes_on_the_results": {"warnings": ["In the slab of Pb₂ZrTiO₆, the elements' potentials have shifted from the bulk's by amounts that differ by 0.29 eV, and their mean places its edges.", "In the joined cell, through much of the slab of Pb₂ZrTiO₆, some distances between neighbours have changed by about 0.3 Å beyond any strain, so it may no longer have the structure that is named.", "The comparison with measurements had no search of the whole zone, and took every spin–orbit shift from r²SCAN, so it doesn't test how the edges of PdSe₂ and Pb₂ZrTiO₆ are found here."]}, "run_times": ["structure search with the learned potential PET-MAD and D3 (86 atoms): 400 s on 16 vCPUs (AMD EPYC).", "r²SCAN+rVV10 potentials and edges of a bulk crystal in our DFT code, 2 runs (10 to 12 atoms): 7 s each on 16 vCPUs (AMD EPYC).", "HSE06 band edges of a bulk crystal in our DFT code, 2 runs (10 to 12 atoms): 19 to 39 s each on 16 vCPUs (AMD EPYC, Intel Xeon).", "r²SCAN+rVV10 relaxation of a slab in our DFT code, 5 runs (36 to 86 atoms): 46 to 910 s each on 16 vCPUs (AMD EPYC, Intel Xeon).", "r²SCAN+rVV10 single point of a slab in our DFT code, 5 runs (36 to 86 atoms): 30 to 160 s each on 16 vCPUs (Intel Xeon).", "HSE06 band edges of PdSe₂, at listed points and over the zone, in our DFT code (12 atoms): 21 s on 16 vCPUs (AMD EPYC).", "HSE06 band edges of PdSe₂ over the zone, without and with spin–orbit coupling, each started from r²SCAN, in our DFT code (12 atoms): 339 s on 16 vCPUs (Intel Xeon).", "HSE06 band edges of Pb₂ZrTiO₆, at listed points and over the zone, in our DFT code (10 atoms): 21 s on 16 vCPUs (AMD EPYC).", "HSE06 band edges of Pb₂ZrTiO₆ over the zone, without and with spin–orbit coupling, each started from r²SCAN, in our DFT code (10 atoms): 351 s on 16 vCPUs (Intel Xeon)."]}